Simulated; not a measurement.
{"reaction": "Ti(CH3)Cl3 + Al(C2H5)3 → Ti(C2H5)Cl3 + Al(C2H5)2(CH3)", "what": "Exchange of ligands in the gas: CH3 on Ti changes places with C2H5 on the Al of Al(C2H5)3.", "about": "One reaction of two uncharged molecules in the gas. The first is a precursor for atomic layer or chemical vapour deposition, a fragment of one or the product of its earlier exchanges, and the other a co-reactant, etchant, by-product or radical that it may meet. Such reactions run where doses overlap, and are only analogues of those on a surface. The reaction was listed by rule, so the same pair may react faster in another way, and its molecules may never have been made. Each is taken as a monomer, though some, such as BH3 and many of Al's, dimerise. Formulas show which atoms are joined, and no multiple bonds.", "method": {"program": "PySCF 2.15.1, in Gaussian basis sets with density fitting. Elements beyond Kr have scalar-relativistic core potentials, and lighter ones no relativity.", "search": "The learned potential OrbMol-v2 searched each molecule's shapes, conformers and spins. It sought the path from random guesses with the bonds half made, and by drawing the free molecules together, and followed each saddle down on both sides. Isomers of one complex are taken to interconvert freely.", "structures": "The lowest few forms of each molecule and the lowest path's saddles were relaxed in ωB97X-D3(BJ), in def2-TZVP with def2-SVP on C and H. So were that path's intermediates, and the reactants' complex and the deepest one where the potential binds them by over 34 kJ/mol, in one whole spin. That functional also gave the harmonic vibrations (by finite differences), the dipoles, the Mayer bond orders and the Hirshfeld charges, whose free atoms are spherical, spin-restricted Hartree–Fock ones.", "energies": "Single points on those structures in def2-TZVPD, with no counterpoise correction. ωB97M-V is the main method, and each molecule has the spin that is lowest in it. Open shells are unrestricted, and so is a singlet saddle, pair's complex or molecule with a partly filled d shell, where ωB97X-D3(BJ) finds that lower. Those states were tested for stability only in that functional, from which the others start. The d⁰ molecules of Cr, Ru and Os were tested too, unless a doubt says otherwise, but are taken as open shells only where all four functionals prefer that by 8 kJ/mol or more, since exact exchange favours it. Other singlet molecules are restricted and untested. r²SCAN has no exact exchange, and usually puts barriers too low. Spin–orbit coupling is left out, but for the levels of free O, OH and halogen atoms, which are from separate first-order PBE0 runs in our DFT code.", "CCSD(T)": "On restricted Hartree–Fock orbitals with a frozen core, in def2-TZVPP, plus MP2's change on going to def2-QZVPP. It isn't extrapolated to a complete basis. Transition metals' outer s and p shells, and the d shells of Ga to Br and In to I, are correlated in these valence bases with no counterpoise correction, which overbinds their saddles and complexes (by up to 26 kJ/mol, or 39%, in a few tests in MP2).", "thermal_terms": "Ideal gases at 1 bar, of rigid rotors with unscaled harmonic vibrations, each in one conformer. The entropy of modes under about 100 cm⁻¹ is damped by Grimme's formula. All the methods share these terms.", "rates": "Transition-state theory from the free reactants over each saddle, with Eckart's tunnelling. That is in series with their meeting, as hard spheres 5 Å across, and with the products' parting, by detailed balance with such a meeting (or for a single product, with its falling apart at kT/h). They're forward rates, in the limit of high pressure, with any complex in a steady state. An error of 10 kJ/mol changes one eightfold at 300 °C. The shared entropies' error can be tenfold too, and isn't in the spread."}, "known_errors": ["Against measurements on small molecules, ωB97M-V missed three of our five marks. Its reaction enthalpies are off by 7 kJ/mol on average (8%) in 27 cases with no transition metal, which passed, and by 20 (24%) in 14 with one, which missed. Its 16 rates of abstraction are off threefold on average, which passed. Its 12 other rates are off twentyfold, and their changes between like cases by 106%, which missed. The worst are its only two of transition metals: Ti(NMe2)4 with NH3 is ten million times too slow, for no known reason, and Fe(CO)4 with H2, which changes spin, 20,000 times too fast. Its 20 activation energies are off by 7 kJ/mol (42%), which missed. In that order CCSD(T), which lacks that Ti case, is off by 6%, 16%, elevenfold, eightfold and 21%. Four more cases have no calculated rate. Nearly all the rates are of silanes and germanes, and none is of Mo, W, Ru, Rh or Ir, nor of an exchange between centres, a silylation, an addition to an oxo or a transfer of O.", "In 47 random cases with a rate, most of them small, a separate search from other random starts gave one over ten times higher in 1 (2%), by 300,000 times, and over ten times lower in 2.", "DFT refines only the potential's lowest saddle for a stage, unless that fails. "], "molecules": {"Ti(CH3)Cl3": {"spin": "singlet", "reacting_bonds": ["Ti–C 2.01 Å, order 1.20"], "dipole_D": 1.74, "symmetry_number": 3}, "Al(C2H5)3": {"spin": "singlet", "reacting_bonds": ["Al–C 1.96 Å, order 1.03"], "charges_e": ["Al +0.57"], "dipole_D": 0.0, "symmetry_number": 3}, "Ti(C2H5)Cl3": {"spin": "singlet", "reacting_bonds": ["Ti–C 2.01 Å, order 1.14"], "dipole_D": 2.26, "symmetry_number": 1}, "Al(C2H5)2(CH3)": {"spin": "singlet", "reacting_bonds": ["Al–C 1.96 Å, order 1.08"], "charges_e": ["Al +0.58"], "dipole_D": 0.1, "symmetry_number": 1}}, "reaction_enthalpy_at_298_K_kJ_mol": {"ωB97M-V": -13.9, "PW6B95-D3(BJ)": -15.2, "PBE0-D3(BJ)": -14.7, "r²SCAN-D4": -14.8, "CCSD(T)": -16.4, "range": "2.5 kJ/mol, 17% of their mean size", "signs": "agree"}, "of_which_zero_point_kJ_mol": -0.3, "reaction_entropy_at_298_K_J_mol_K": 20.4, "ωB97M-V_reaction_free_energy_at_1_bar_kJ_mol": {"100 °C": -21.3, "200 °C": -23.0, "300 °C": -24.7, "400 °C": -26.3}, "paths": [{"whole_spin": "singlet", "tries": 261, "path": "The lowest found. A lower one may exist.", "stages": [{"saddle_between": "the reactants' complex and an intermediate with both the old and the new bonds, by descents in DFT", "imaginary_mode_cm-1": "76i", "enthalpy_over_the_free_reactants_at_298_K_kJ_mol": {"ωB97M-V": 11.0, "PW6B95-D3(BJ)": -0.1, "PBE0-D3(BJ)": 7.3, "r²SCAN-D4": 10.1, "range": "11.1 kJ/mol, of values near zero", "signs": "too near zero to tell"}, "of_which_zero_point_kJ_mol": 8.0, "entropy_at_298_K_J_mol_K": -199.5, "parting": ["Ti–C 2.06 Å, order 1.12", "Al–C 1.97 Å, order 0.98"], "forming": ["Ti–C 3.09 Å, order 0.12", "Al–C 2.63 Å, order 0.14"], "charge_on_the_first_reactants_atoms_e": 0.05, "structure_Å": "Ti 0.00 0.00 0.00; C -0.61 1.45 -1.33; H -1.69 1.69 -1.26; H -0.09 2.36 -1.01; H -0.29 1.23 -2.36; Cl 1.82 -0.94 -0.74; Cl 0.70 1.30 1.59; Cl -1.62 -1.10 0.97; Al -2.24 -0.22 -2.54; C -2.16 0.68 -4.28; H -2.35 1.76 -4.13; H -3.03 0.33 -4.87; C -0.87 0.47 -5.09; H 0.02 0.81 -4.54; H -0.88 1.00 -6.05; H -0.70 -0.60 -5.31; C -3.91 -0.12 -1.51; H -3.99 -0.98 -0.82; H -4.71 -0.26 -2.25; C -4.18 1.18 -0.73; H -3.47 1.30 0.11; H -5.19 1.21 -0.29; H -4.09 2.07 -1.37; C -1.00 -1.74 -2.35; H -0.11 -1.60 -2.99; H -0.65 -2.17 -1.40; C -1.95 -2.78 -3.00; H -2.38 -2.42 -3.96; H -1.44 -3.73 -3.23; H -2.80 -3.02 -2.34"}, {"saddle_between": "an intermediate with both the old and the new bonds and the products' complex, by descents in DFT", "imaginary_mode_cm-1": "95i", "enthalpy_over_the_free_reactants_at_298_K_kJ_mol": {"ωB97M-V": 4.3, "PW6B95-D3(BJ)": -7.5, "PBE0-D3(BJ)": -2.3, "r²SCAN-D4": -0.9, "range": "11.8 kJ/mol, of values near zero", "signs": "differ"}, "of_which_zero_point_kJ_mol": 7.7, "entropy_at_298_K_J_mol_K": -198.5, "parting": ["Ti–C 3.09 Å, order 0.12", "Al–C 2.67 Å, order 0.07"], "forming": ["Ti–C 2.06 Å, order 1.06", "Al–C 1.97 Å, order 1.03"], "charge_on_the_first_reactants_atoms_e": -0.1, "structure_Å": "Ti 0.00 0.00 0.00; C 0.50 -2.99 0.63; H 0.34 -3.98 1.09; H 1.51 -3.01 0.19; H 0.50 -2.29 1.48; Cl -1.43 -0.29 1.62; Cl -0.32 2.09 -0.52; Cl 2.14 -0.12 0.37; Al -0.95 -3.10 -0.70; C -0.52 -4.21 -2.26; H -0.95 -5.21 -2.05; H -1.10 -3.85 -3.14; C 0.96 -4.35 -2.62; H 1.13 -4.99 -3.51; H 1.42 -3.37 -2.85; H 1.54 -4.78 -1.79; C -0.39 -0.77 -1.87; H 0.00 -1.78 -2.12; H 0.40 -0.12 -2.29; C -1.73 -0.48 -2.54; H -2.06 0.55 -2.36; H -1.66 -0.62 -3.64; H -2.53 -1.15 -2.18; C -2.83 -2.90 -0.17; H -3.47 -3.36 -0.95; H -3.15 -1.85 -0.09; C -3.06 -3.61 1.18; H -4.11 -3.59 1.50; H -2.76 -4.68 1.13; H -2.46 -3.15 1.98"}], "lowest_complexes_found": [{"what": "an intermediate with both the old and the new bonds", "enthalpy_over_the_free_reactants_at_298_K_kJ_mol": {"ωB97M-V": -25.6, "PW6B95-D3(BJ)": -53.3, "PBE0-D3(BJ)": -44.2, "r²SCAN-D4": -42.3, "range": "27.7 kJ/mol, 67% of their mean size", "signs": "agree"}, "entropy_at_298_K_J_mol_K": -217.7, "parting": ["Ti–C 2.43 Å, order 0.52", "Al–C 2.04 Å, order 0.61"], "forming": ["Ti–C 2.42 Å, order 0.53", "Al–C 2.02 Å, order 0.73"], "other_bonds_between_the_two": ["Ti–Al 2.49 Å, order 0.34", "Ti–C 2.44 Å, order 0.50"], "charge_on_the_first_reactants_atoms_e": -0.18}, {"what": "the products' complex", "enthalpy_over_the_free_reactants_at_298_K_kJ_mol": {"ωB97M-V": -48.3, "PW6B95-D3(BJ)": -53.7, "PBE0-D3(BJ)": -49.3, "r²SCAN-D4": -45.7, "range": "8.0 kJ/mol, 16% of their mean size", "signs": "agree"}, "entropy_at_298_K_J_mol_K": -170.2, "parting": ["Ti–C 5.29 Å, order 0.00", "Al–C 4.10 Å, order 0.00"], "forming": ["Ti–C 2.00 Å, order 1.17", "Al–C 1.96 Å, order 1.09"], "other_bonds_between_the_two": ["Cl–Al 2.62 Å, order 0.24"], "charge_on_the_first_reactants_atoms_e": -0.03}, {"what": "the reactants' complex", "enthalpy_over_the_free_reactants_at_298_K_kJ_mol": {"ωB97M-V": -30.8, "PW6B95-D3(BJ)": -35.8, "PBE0-D3(BJ)": -31.4, "r²SCAN-D4": -27.2, "range": "8.6 kJ/mol, 27% of their mean size", "signs": "agree"}, "entropy_at_298_K_J_mol_K": -175.2, "parting": ["Ti–C 2.00 Å, order 1.22", "Al–C 1.97 Å, order 1.02"], "forming": ["Ti–C 3.77 Å, order 0.00", "Al–C 3.93 Å, order 0.00"], "other_bonds_between_the_two": ["Cl–Al 2.61 Å, order 0.24"], "charge_on_the_first_reactants_atoms_e": 0.21}]}], "rates": {"°C": [100, 200, 300, 400], "log10_rate_constant_cm3_per_molecule_and_s": {"ωB97M-V": [-18.5, -18.0, -17.7, -17.4], "PW6B95-D3(BJ)": [-16.9, -16.8, -16.7, -16.6], "PBE0-D3(BJ)": [-17.9, -17.6, -17.3, -17.1], "r²SCAN-D4": [-18.3, -17.9, -17.6, -17.3], "range": [1.6, 1.2, 1.0, 0.8]}, "ωB97M-V_log10_chance_per_collision": [-8.9, -8.5, -8.2, -8.0], "ωB97M-V_limited_at_300_°C_by": "a saddle", "ωB97M-V_tunnelling_factor_at_the_highest_saddle": [1.0, 1.0, 1.0, 1.0]}, "run_times": ["search over shapes, conformers and spins, with the learned potential OrbMol-v2, 4 runs (8 to 22 atoms): 20 to 98 s each on 4 vCPUs (AMD EPYC, Intel Xeon).", "ωB97X-D3(BJ) relaxations and vibrations, and single points in four functionals, in PySCF, 4 runs (8 to 22 atoms): 237 to 856 s each on 8 vCPUs (AMD EPYC).", "search for a reaction's path, with the learned potential OrbMol-v2, 2 runs (30 atoms): 1,075 to 1,849 s each on 16 vCPUs (AMD EPYC, Intel Xeon).", "ωB97X-D3(BJ) saddle search and vibrations, and single points in four functionals, in PySCF, 2 runs (30 atoms): 10,490 to 11,221 s each on 16 vCPUs (AMD EPYC, Intel Xeon).", "ωB97X-D3(BJ) relaxation of a complex, its vibrations, and single points in four functionals, in PySCF, 3 runs (30 atoms): 4,036 to 4,936 s each on 16 vCPUs (AMD EPYC).", "CCSD(T) in a triple-zeta basis, and MP2 in that and a quadruple-zeta one, in PySCF (8 atoms): 796 s on 8 vCPUs (AMD EPYC).", "CCSD(T) in a triple-zeta basis, and MP2 in that and a quadruple-zeta one, in PySCF (22 atoms): 1,993 s on 32 vCPUs (AMD EPYC).", "CCSD(T) in a triple-zeta basis, and MP2 in that and a quadruple-zeta one, in PySCF, 2 runs (11 to 19 atoms): 828 to 1,734 s each on 16 vCPUs (AMD EPYC)."]}